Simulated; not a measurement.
{"material": "P4₂/mnm RuIn₃(001) on Ia-3 Sc₂O₃(100)", "family": "junctions of semiconductors and insulators", "design": {"substrate": "Sc2O3", "film": "RuIn3", "fit": 1}, "method": "One abrupt interface between two stoichiometric slabs in vacuum, at 0 K, with the film strained to the substrate. Indices are on the axes of each space group's standard setting. Each crystal was relaxed beforehand in r²SCAN+rVV10 in VASP. The learned potential PET-MAD ranked its faces and endings, and with D3 chose the arrangement, and but for magnetic metals and some other magnets set the film's thinning and inner displacements and each slab's far face, which DFT holds as they are. r²SCAN+rVV10 in our DFT code (PAW, 480 eV, dipole correction) relaxed up to 6 Å on each side of the interface, and the same atoms of each slab alone, for up to three pairs of endings. The values are those of the pair with the highest work of separation less the cost of its two cuts, which is the potential's less what the bare slabs gain in DFT. Band edges are those of the unstrained bulk crystals in HSE06, plus any spin–orbit shift from r²SCAN in VASP, lined up by the atoms' potentials in each slab's middle, and followed to the interface along any field there.", "check_against_measurements": {"summary": "The valence offsets were compared with published measurements on 103 pairs, whatever face was measured, and the conduction offsets on 40, many of them derived from measured gaps. They were 0.91 and 0.93 eV off (root mean square). Half of the valence offsets were within 0.38 eV, but 19 missed by over 1 eV, and the worst by 3.9 eV. Sorted afterwards, those with a face that is said to be made neutral by a partly filled plane, or with a warning of a field, did no better than predicting no change, and those with a gap of over 6 eV were about 1.2 eV off. The work and the dipole are unchecked. About a fifth of the library was added after this comparison: most of its magnets, ordered alloys and semimetals, every crystal of over 24 atoms, and those with Pr, Nd or a noble gas.", "properties": {"valence offset": {"bar": "missed, with a mean error in a change of 0.92 eV, against a bar of 0.35 and 1.76 for predicting no change", "least_change_taken_as_resolved": "0.95 eV"}, "conduction offset": {"bar": "missed, with a mean error in a change of 0.70 eV, against a bar of 0.35 and 1.42 for predicting no change", "least_change_taken_as_resolved": "0.95 eV"}}}, "warnings": ["Only those faces of Sc₂O₃ that have small cells were tried, so it may have one of lower energy.", "Nothing tests how far the two crystals would react in time, or whether this interface could be grown. Other faces, endings or oxygen contents can give very different values."], "caution": "Some of these results are doubtful; see the notes after them.", "substrate": {"formula": "Sc2O3", "space_group": "Ia-3", "lattice_lengths_A": [9.841, 9.841, 9.841], "face": "(100)", "cells_in_the_ending": 1, "outer_planes_before_relaxing": "O₂, Sc₂ at 1.2 Å, Sc₂ at 1.5 Å, O₆ at 2.3 Å (the cut goes through a plane of O₈, and leaves it partly filled, with O₂)", "on_the_relaxed_bare_face": "each element's outermost atom lies at a depth of 0.0 Å for O and 1.1 Å for Sc", "hse06_gap_eV": 5.69, "r2scan_rvv10_gap_without_spin_orbit_coupling_eV": 4.42, "spin_orbit_coupling_included": false, "bare_ionisation_energy_eV": 7.9, "bare_electron_affinity_eV": 2.22}, "film": {"formula": "RuIn3", "space_group": "P4_2/mnm", "lattice_lengths_A": [7.008, 7.008, 7.279], "face": "(001)", "cells_in_the_ending": 1, "outer_planes_before_relaxing": "In₂, Ru₂In₂ at 1.9 Å (the cut goes through a plane of In₄, and leaves it partly filled, with In₂)", "on_the_relaxed_bare_face": "each element's outermost atom lies at a depth of 0.0 Å for In and 1.6 Å for Ru", "note": "The lattice lengths are the unstrained crystal's, and the bare levels the strained film's.", "hse06_gap_eV": 0.56, "r2scan_rvv10_gap_without_spin_orbit_coupling_eV": 0.38, "spin_orbit_coupling_included": true, "bare_ionisation_energy_eV": 4.27, "bare_electron_affinity_eV": 3.71}, "fit": "2 cells of RuIn₃(001) on 1 of Sc₂O₃(100), with [1-10] along [001], in 96.9 Å² and 272 atoms; the film is strained by −0.7% and −0.7% in the plane and +1.1% along its normal", "values": {"valence_offset_eV": 4.08, "conduction_offset_eV": -1.05, "work_of_separation_J_per_m2": 1.35, "shortest_distance_across_A": 2.14, "interface_dipole_eV": 0.44, "alignment": "straddling (type I), with the lower conduction edge in RuIn₃ and the higher valence edge in RuIn₃"}, "standard_errors": {}, "definitions": {"valence_offset_eV": "The film's valence edge less the substrate's.", "conduction_offset_eV": "The film's conduction edge less the substrate's.", "work_of_separation_J_per_m2": "The energy to part the interface into two relaxed slabs, with the film still strained.", "shortest_distance_across_A": "The shortest distance between an atom of the substrate and one of the film.", "interface_dipole_eV": "How far joining raises the film's levels against the substrate's, from where a common vacuum level puts them."}, "search": ["the learned potential PET-MAD, with D3's dispersion, relaxed 120 placings of 4 pairs of endings, and has a work of separation of 1.53 J/m² for this one", "Sc₂O₃ ends, before relaxing and in one cell of its face, in O₂, Sc₂ at 1.2 Å, Sc₂ at 1.5 Å, O₆ at 2.3 Å (the cut goes through a plane of O₈, and leaves it partly filled, with O₂)", "RuIn₃ ends, before relaxing and in one cell of its face, in In₂, Ru₂In₂ at 1.9 Å (the cut goes through a plane of In₄, and leaves it partly filled, with In₂)"], "other_endings": ["in the same DFT with Sc₂O₃ ending in O, Sc₂ at 1.2 Å, Sc₂ at 1.5 Å, O₇ at 2.3 Å (the cut goes through a plane of O₈, and leaves it partly filled, with O), which ranks 0.10 J/m² behind: valence offset +3.50 eV, conduction offset −1.63 eV, dipole +1.55 eV and work of separation 1.36 J/m², with a bare ionisation energy of 6.22 eV for Sc₂O₃ and In–O nearest across (its joined cell's furthest atom, of In, moved 2.85 Å; less sure, for a rearranged joined cell)", "in the same DFT with RuIn₃ ending in another arrangement of the same planes, which ranks 0.13 J/m² behind: valence offset +3.43 eV, conduction offset −1.69 eV, dipole −0.17 eV and work of separation 1.34 J/m², with a bare ionisation energy of 4.30 eV for RuIn₃ and Ru–O nearest across (its joined cell's furthest atom, of In, moved 1.25 Å; less sure, for next to no gap in the joined cell, states deep in a bare slab's gap, a rearranged joined cell and the start of a reaction or of mixing)"], "bonding": "shortest distance across 2.14 Å (In–O, the film's atom first); contacts within 1.17 times their covalent radii and 0.7 Å of both atoms' shortest: In–O 7.2 per nm² at 2.14–2.36 Å, Ru–O 1.0 per nm² at 2.19 Å, Ru–Sc 2.1 per nm² at 2.78–2.80 Å, In–Sc 6.2 per nm² at 3.26–3.57 Å", "structure": {"cell_A": [[9.841, 0.0, 0.0], [0.0, 9.841, 0.0], [0.0, 0.0, 60.48]], "symbols": "O O Sc Sc Sc Sc O O O O O O O O O O Sc Sc Sc Sc Sc Sc Sc Sc O O O O O O O O O O O O Sc Sc Sc Sc Sc Sc Sc Sc O O O O O O O O O O O O Sc Sc Sc Sc Sc Sc Sc Sc O O O O O O O O O O O O Sc Sc Sc Sc Sc Sc Sc Sc O O O O O O O O O O O O Sc Sc Sc Sc Sc Sc Sc Sc O O O O O O O O O O O O Sc Sc Sc Sc Sc Sc Sc Sc O O O O O O O O O O O O Sc Sc Sc Sc Sc Sc Sc Sc O O O O O O O O O O Sc Sc Sc Sc O O In In Ru Ru In In In In In In Ru Ru In In In In In In Ru Ru In In In In In In Ru Ru In In In In In In Ru Ru In In In In In In Ru Ru In In In In In In Ru Ru In In In In In In Ru Ru In In In In In In Ru Ru In In In In In In Ru Ru In In In In In In Ru Ru In In In In In In Ru Ru In In In In In In Ru Ru In In In In In In Ru Ru In In In In", "substrate_atoms": 160, "positions_from_the_learned_potential_A": [[8.49, 6.12, 7.02], [6.27, 3.73, 7.02], [5.44, 2.52, 8.18], [9.33, 7.32, 8.18], [2.46, 0.0, 8.59], [7.38, 4.93, 8.14], [1.29, 8.14, 8.87], [8.74, 3.51, 9.18], [6.02, 6.34, 9.17], [3.63, 1.71, 8.87], [8.37, 8.75, 9.17], [6.4, 1.09, 9.17], [6.05, 3.67, 9.69], [1.22, 0.99, 9.68], [8.71, 6.17, 9.69], [3.7, 8.85, 9.68], [7.26, 7.45, 10.34], [7.51, 2.39, 10.34], [2.5, 2.33, 10.54], [2.43, 7.51, 10.54], [5.04, 0.36, 10.45], [9.57, 4.61, 10.56], [9.73, 9.48, 10.45], [5.19, 5.23, 10.56], [8.82, 1.15, 11.43], [3.82, 3.74, 11.37], [5.95, 8.69, 11.43], [1.11, 6.1, 11.37], [3.43, 1.07, 11.75], [1.5, 8.77, 11.75], [6.5, 6.04, 11.83], [8.26, 3.8, 11.83], [3.78, 6.43, 11.68], [6.12, 1.5, 11.88], [8.65, 8.34, 11.88], [1.14, 3.41, 11.68], [2.46, 4.92, 12.49], [7.38, 9.84, 12.58], [9.48, 2.45, 12.91], [0.32, 7.38, 12.91], [5.28, 7.4, 12.91], [4.6, 2.46, 12.91], [7.38, 4.92, 13.31], [2.46, 0.0, 13.28], [6.09, 3.4, 13.97], [3.75, 8.32, 13.97], [1.17, 1.52, 13.97], [8.67, 6.44, 13.97], [6.44, 8.78, 14.08], [8.32, 1.07, 14.08], [3.4, 3.85, 14.08], [1.52, 5.99, 14.08], [1.07, 8.67, 14.43], [5.99, 6.09, 14.43], [3.85, 1.17, 14.43], [8.78, 3.75, 14.43], [2.46, 2.46, 15.36], [2.46, 7.38, 15.36], [7.38, 7.38, 15.36], [7.38, 2.46, 15.36], [0.0, 5.27, 15.36], [4.92, 9.49, 15.36], [4.92, 4.57, 15.36], [0.0, 0.35, 15.36], [3.85, 6.09, 16.3], [8.78, 8.67, 16.3], [1.07, 3.75, 16.3], [5.99, 1.17, 16.3], [8.32, 5.99, 16.66], [6.44, 3.85, 16.66], [1.52, 1.07, 16.66], [3.4, 8.78, 16.66], [8.67, 1.52, 16.76], [1.17, 6.44, 16.76], [3.75, 3.4, 16.76], [6.09, 8.32, 16.76], [7.38, 0.0, 17.47], [2.46, 4.92, 17.47], [4.57, 7.38, 17.83], [5.27, 2.46, 17.83], [0.35, 2.46, 17.83], [9.49, 7.38, 17.83], [2.46, 0.0, 18.18], [7.38, 4.92, 18.18], [1.17, 8.32, 18.89], [8.67, 3.4, 18.89], [6.09, 6.44, 18.89], [3.75, 1.52, 18.89], [1.52, 3.85, 19.0], [3.4, 5.99, 19.0], [8.32, 8.78, 19.0], [6.44, 1.07, 19.0], [5.99, 3.75, 19.35], [1.07, 1.17, 19.35], [8.78, 6.09, 19.35], [3.85, 8.67, 19.35], [7.38, 7.38, 20.29], [7.38, 2.46, 20.29], [2.46, 2.46, 20.29], [2.46, 7.38, 20.29], [4.92, 0.35, 20.29], [0.0, 4.57, 20.29], [0.0, 9.49, 20.29], [4.92, 5.27, 20.29], [8.78, 1.17, 21.22], [3.85, 3.75, 21.22], [5.99, 8.67, 21.22], [1.07, 6.09, 21.22], [3.4, 1.07, 21.58], [1.52, 8.78, 21.58], [6.44, 5.99, 21.58], [8.32, 3.85, 21.58], [3.75, 6.44, 21.68], [6.09, 1.52, 21.68], [8.67, 8.32, 21.68], [1.17, 3.4, 21.68], [2.46, 4.92, 22.34], [7.37, 0.01, 22.36], [9.5, 2.46, 22.69], [0.35, 7.38, 22.72], [5.24, 7.39, 22.71], [4.58, 2.44, 22.71], [7.39, 4.93, 23.09], [2.48, 9.81, 23.06], [6.1, 3.4, 23.91], [3.73, 8.32, 23.88], [1.19, 1.47, 23.75], [8.68, 6.42, 23.94], [6.39, 8.81, 23.92], [8.31, 1.09, 23.9], [3.39, 3.82, 23.84], [1.53, 6.0, 23.87], [1.05, 8.67, 24.24], [6.0, 6.12, 24.21], [3.91, 1.14, 24.25], [8.77, 3.74, 24.24], [2.49, 2.38, 25.13], [2.36, 7.42, 25.25], [7.34, 7.49, 25.11], [7.46, 2.42, 25.16], [0.14, 5.19, 25.09], [4.86, 9.48, 25.26], [4.84, 4.62, 25.05], [0.02, 0.36, 25.14], [3.8, 6.1, 25.91], [8.68, 8.76, 26.0], [1.14, 3.66, 25.95], [6.1, 1.11, 26.2], [1.49, 1.05, 26.47], [3.37, 8.67, 26.7], [8.69, 1.58, 26.57], [1.1, 6.31, 26.53], [3.82, 3.36, 26.41], [6.14, 8.32, 26.59], [7.57, 9.78, 27.21], [2.52, 4.85, 27.16], [4.66, 7.2, 27.44], [0.4, 2.49, 27.64], [1.28, 4.12, 28.54], [3.65, 5.83, 28.51], [4.62, 8.48, 53.2], [1.76, 9.49, 53.46], [5.26, 6.26, 51.9], [5.28, 3.13, 51.74], [7.43, 1.66, 52.18], [2.84, 2.28, 52.16], [8.63, 9.55, 50.18], [1.94, 9.54, 50.2], [5.25, 8.01, 49.97], [5.21, 1.22, 49.99], [3.71, 9.55, 48.23], [6.79, 9.55, 48.23], [7.71, 2.16, 48.3], [2.78, 2.17, 48.27], [5.26, 1.25, 46.55], [5.25, 8.01, 46.54], [1.87, 9.53, 46.32], [8.64, 9.55, 46.33], [5.26, 6.18, 44.59], [5.24, 3.07, 44.59], [7.71, 2.16, 44.59], [2.79, 2.16, 44.6], [8.63, 9.56, 42.86], [1.87, 9.53, 42.86], [5.25, 8.01, 42.65], [5.26, 1.25, 42.64], [3.7, 9.56, 40.91], [6.8, 9.54, 40.92], [7.72, 2.16, 40.92], [2.78, 2.16, 40.91], [5.26, 1.25, 39.19], [5.25, 8.01, 39.18], [1.87, 9.53, 38.97], [8.64, 9.55, 38.97], [5.26, 6.18, 37.24], [5.24, 3.07, 37.24], [7.71, 2.16, 37.23], [2.79, 2.16, 37.24], [8.63, 9.56, 35.51], [1.87, 9.53, 35.51], [5.25, 8.01, 35.29], [5.26, 1.25, 35.28], [3.72, 9.54, 33.6], [6.78, 9.55, 33.61], [7.69, 2.18, 33.54], [2.8, 2.17, 33.58], [5.26, 1.23, 31.82], [5.26, 8.01, 31.83], [1.88, 9.59, 31.72], [8.57, 9.57, 31.65], [5.22, 6.16, 29.96], [5.35, 3.16, 30.08], [7.82, 2.26, 29.83], [2.74, 2.39, 29.83], [1.61, 9.42, 28.13], [5.13, 2.3, 27.72], [9.54, 3.56, 53.2], [6.68, 4.57, 53.46], [0.34, 1.34, 51.9], [0.36, 8.05, 51.74], [2.51, 6.58, 52.18], [7.76, 7.2, 52.16], [3.71, 4.63, 50.18], [6.86, 4.62, 50.2], [0.33, 3.09, 49.97], [0.29, 6.14, 49.99], [8.63, 4.63, 48.23], [1.87, 4.63, 48.23], [2.79, 7.08, 48.3], [7.7, 7.09, 48.27], [0.34, 6.17, 46.55], [0.33, 3.09, 46.54], [6.79, 4.61, 46.32], [3.71, 4.63, 46.33], [0.34, 1.26, 44.59], [0.32, 7.99, 44.59], [2.79, 7.08, 44.59], [7.72, 7.08, 44.6], [3.71, 4.63, 42.86], [6.79, 4.61, 42.86], [0.32, 3.09, 42.65], [0.34, 6.17, 42.64], [8.62, 4.63, 40.91], [1.88, 4.61, 40.92], [2.8, 7.08, 40.92], [7.7, 7.08, 40.91], [0.34, 6.17, 39.19], [0.33, 3.09, 39.18], [6.79, 4.61, 38.97], [3.71, 4.63, 38.97], [0.34, 1.26, 37.24], [0.32, 7.99, 37.24], [2.79, 7.08, 37.23], [7.72, 7.08, 37.24], [3.71, 4.63, 35.51], [6.79, 4.61, 35.51], [0.32, 3.09, 35.29], [0.34, 6.17, 35.28], [8.65, 4.64, 33.59], [1.87, 4.62, 33.58], [2.79, 7.08, 33.58], [7.7, 7.1, 33.6], [0.25, 6.18, 31.86], [0.34, 3.09, 31.83], [6.88, 4.78, 31.61], [3.77, 4.59, 31.74], [0.38, 1.16, 30.03], [0.3, 8.01, 29.98], [2.71, 7.06, 30.08], [7.48, 7.45, 29.7], [6.88, 4.77, 27.99], [9.72, 5.88, 28.46]], "relaxed_positions_A": [[8.49, 6.12, 7.02], [6.27, 3.73, 7.02], [5.44, 2.52, 8.18], [9.33, 7.32, 8.18], [2.46, 0.0, 8.59], [7.38, 4.93, 8.14], [1.29, 8.14, 8.87], [8.74, 3.51, 9.18], [6.02, 6.34, 9.17], [3.63, 1.71, 8.87], [8.37, 8.75, 9.17], [6.4, 1.09, 9.17], [6.05, 3.67, 9.69], [1.22, 0.99, 9.68], [8.71, 6.17, 9.69], [3.7, 8.85, 9.68], [7.26, 7.45, 10.34], [7.51, 2.39, 10.34], [2.5, 2.33, 10.54], [2.43, 7.51, 10.54], [5.04, 0.36, 10.45], [9.57, 4.61, 10.56], [9.73, 9.48, 10.45], [5.19, 5.23, 10.56], [8.82, 1.15, 11.43], [3.82, 3.74, 11.37], [5.95, 8.69, 11.43], [1.11, 6.1, 11.37], [3.43, 1.07, 11.75], [1.5, 8.77, 11.75], [6.5, 6.04, 11.83], [8.26, 3.8, 11.83], [3.78, 6.43, 11.68], [6.12, 1.5, 11.88], [8.65, 8.34, 11.88], [1.14, 3.41, 11.68], [2.46, 4.92, 12.49], [7.38, 9.84, 12.58], [9.48, 2.45, 12.91], [0.32, 7.38, 12.91], [5.28, 7.4, 12.91], [4.6, 2.46, 12.91], [7.38, 4.92, 13.31], [2.46, 0.0, 13.28], [6.09, 3.4, 13.97], [3.75, 8.32, 13.97], [1.17, 1.52, 13.97], [8.67, 6.44, 13.97], [6.44, 8.78, 14.08], [8.32, 1.07, 14.08], [3.4, 3.85, 14.08], [1.52, 5.99, 14.08], [1.07, 8.67, 14.43], [5.99, 6.09, 14.43], [3.85, 1.17, 14.43], [8.78, 3.75, 14.43], [2.46, 2.46, 15.36], [2.46, 7.38, 15.36], [7.38, 7.38, 15.36], [7.38, 2.46, 15.36], [0.0, 5.27, 15.36], [4.92, 9.49, 15.36], [4.92, 4.57, 15.36], [0.0, 0.35, 15.36], [3.85, 6.09, 16.3], [8.78, 8.67, 16.3], [1.07, 3.75, 16.3], [5.99, 1.17, 16.3], [8.32, 5.99, 16.66], [6.44, 3.85, 16.66], [1.52, 1.07, 16.66], [3.4, 8.78, 16.66], [8.67, 1.52, 16.76], [1.17, 6.44, 16.76], [3.75, 3.4, 16.76], [6.09, 8.32, 16.76], [7.38, 0.0, 17.47], [2.46, 4.92, 17.47], [4.57, 7.38, 17.83], [5.27, 2.46, 17.83], [0.35, 2.46, 17.83], [9.49, 7.38, 17.83], [2.46, 0.0, 18.18], [7.38, 4.92, 18.18], [1.17, 8.32, 18.89], [8.67, 3.4, 18.89], [6.09, 6.44, 18.89], [3.75, 1.52, 18.89], [1.52, 3.85, 19.0], [3.4, 5.99, 19.0], [8.32, 8.78, 19.0], [6.44, 1.07, 19.0], [5.99, 3.75, 19.35], [1.07, 1.17, 19.35], [8.78, 6.09, 19.35], [3.85, 8.67, 19.35], [7.38, 7.38, 20.29], [7.38, 2.46, 20.29], [2.46, 2.46, 20.29], [2.46, 7.38, 20.29], [4.92, 0.35, 20.29], [0.0, 4.57, 20.29], [0.0, 9.49, 20.29], [4.92, 5.27, 20.29], [8.78, 1.17, 21.22], [3.85, 3.75, 21.22], [5.99, 8.67, 21.22], [1.07, 6.09, 21.22], [3.4, 1.07, 21.58], [1.52, 8.78, 21.58], [6.44, 5.99, 21.58], [8.32, 3.85, 21.58], [3.75, 6.44, 21.68], [6.09, 1.52, 21.68], [8.67, 8.32, 21.68], [1.17, 3.4, 21.68], [2.46, 4.92, 22.37], [7.37, 0.0, 22.39], [9.5, 2.46, 22.72], [0.35, 7.38, 22.76], [5.24, 7.39, 22.75], [4.58, 2.45, 22.74], [7.39, 4.93, 23.12], [2.47, 9.81, 23.09], [6.11, 3.41, 23.89], [3.73, 8.32, 23.88], [1.18, 1.47, 23.75], [8.68, 6.43, 23.95], [6.41, 8.8, 23.92], [8.31, 1.09, 23.9], [3.4, 3.83, 23.84], [1.53, 6.0, 23.88], [1.04, 8.67, 24.25], [5.99, 6.12, 24.21], [3.9, 1.14, 24.25], [8.78, 3.74, 24.23], [2.48, 2.39, 25.16], [2.37, 7.41, 25.29], [7.33, 7.48, 25.17], [7.46, 2.43, 25.18], [0.14, 5.2, 25.14], [4.86, 9.49, 25.29], [4.85, 4.62, 25.1], [0.02, 0.36, 25.18], [3.81, 6.1, 25.93], [8.64, 8.78, 26.02], [1.14, 3.68, 25.94], [6.1, 1.12, 26.16], [1.49, 1.06, 26.46], [3.39, 8.7, 26.68], [8.69, 1.59, 26.59], [1.12, 6.32, 26.54], [3.81, 3.35, 26.42], [6.12, 8.34, 26.6], [7.53, 9.81, 27.24], [2.53, 4.85, 27.21], [4.67, 7.21, 27.49], [0.41, 2.5, 27.65], [1.25, 4.13, 28.55], [3.63, 5.85, 28.53], [4.66, 8.45, 53.29], [1.8, 9.45, 53.55], [5.3, 6.22, 51.99], [5.32, 3.09, 51.83], [7.47, 1.62, 52.27], [2.88, 2.24, 52.25], [8.67, 9.51, 50.27], [1.98, 9.51, 50.29], [5.3, 7.98, 50.07], [5.25, 1.18, 50.08], [3.75, 9.51, 48.32], [6.83, 9.51, 48.32], [7.75, 2.12, 48.39], [2.82, 2.13, 48.36], [5.3, 1.21, 46.64], [5.29, 7.97, 46.63], [1.91, 9.5, 46.41], [8.68, 9.51, 46.42], [5.3, 6.14, 44.68], [5.29, 3.03, 44.68], [7.75, 2.13, 44.68], [2.84, 2.12, 44.69], [8.67, 9.52, 42.96], [1.91, 9.5, 42.95], [5.29, 7.97, 42.74], [5.3, 1.21, 42.73], [3.74, 9.52, 41.0], [6.85, 9.5, 41.01], [7.76, 2.13, 41.01], [2.82, 2.12, 41.0], [5.3, 1.21, 39.28], [5.29, 7.97, 39.27], [1.91, 9.5, 39.06], [8.68, 9.51, 39.06], [5.3, 6.14, 37.33], [5.29, 3.03, 37.33], [7.75, 2.13, 37.32], [2.84, 2.12, 37.33], [8.67, 9.52, 35.6], [1.91, 9.5, 35.6], [5.29, 7.97, 35.38], [5.3, 1.21, 35.37], [3.75, 9.51, 33.67], [6.8, 9.51, 33.68], [7.75, 2.14, 33.61], [2.85, 2.15, 33.7], [5.3, 1.19, 31.9], [5.26, 8.0, 31.91], [1.91, 9.56, 31.82], [8.6, 9.54, 31.72], [5.24, 6.12, 29.99], [5.4, 3.12, 30.14], [7.89, 2.23, 29.97], [2.82, 2.28, 29.85], [1.74, 9.44, 28.2], [5.25, 2.45, 27.72], [9.58, 3.53, 53.29], [6.72, 4.53, 53.55], [0.38, 1.3, 51.99], [0.4, 8.01, 51.83], [2.55, 6.54, 52.27], [7.8, 7.16, 52.25], [3.75, 4.59, 50.27], [6.9, 4.58, 50.29], [0.37, 3.06, 50.07], [0.33, 6.1, 50.08], [8.67, 4.59, 48.32], [1.91, 4.59, 48.32], [2.83, 7.04, 48.39], [7.74, 7.05, 48.36], [0.38, 6.13, 46.64], [0.37, 3.05, 46.63], [6.83, 4.57, 46.41], [3.76, 4.59, 46.42], [0.38, 1.22, 44.68], [0.37, 7.95, 44.68], [2.83, 7.05, 44.68], [7.76, 7.04, 44.69], [3.75, 4.6, 42.96], [6.83, 4.58, 42.95], [0.37, 3.05, 42.74], [0.38, 6.13, 42.73], [8.66, 4.6, 41.0], [1.92, 4.58, 41.01], [2.84, 7.05, 41.01], [7.74, 7.04, 41.0], [0.38, 6.13, 39.28], [0.37, 3.05, 39.27], [6.83, 4.57, 39.06], [3.76, 4.59, 39.06], [0.38, 1.22, 37.33], [0.37, 7.95, 37.33], [2.83, 7.05, 37.32], [7.76, 7.04, 37.33], [3.75, 4.6, 35.6], [6.83, 4.58, 35.6], [0.37, 3.05, 35.38], [0.38, 6.13, 35.37], [8.7, 4.6, 33.65], [1.9, 4.59, 33.64], [2.84, 7.03, 33.69], [7.74, 7.06, 33.67], [0.31, 6.14, 31.92], [0.41, 3.07, 31.85], [6.92, 4.73, 31.66], [3.77, 4.54, 31.73], [0.42, 1.04, 30.05], [0.33, 8.05, 30.03], [2.76, 7.06, 30.16], [7.51, 7.41, 29.86], [6.93, 4.9, 27.93], [9.74, 5.9, 28.49]], "largest_force_eV_per_A": 0.006}, "notes_on_the_results": {"warnings": ["Sc₂O₃'s bare levels, and so the dipole, are those of its partly filled plane, and may be far from a real surface's. So may the line-up, where the crystals hardly bond.", "RuIn₃'s bare levels, and so the dipole, are those of its partly filled plane, and may be far from a real surface's. So may the line-up, where the crystals hardly bond.", "The joined cell has rearranged, moving an atom of In in RuIn₃ by 1.3 Å, and another search could end elsewhere."]}, "run_times": ["structure search with the learned potential PET-MAD and D3 (272 atoms): 2,518 s on 16 vCPUs (AMD EPYC).", "r²SCAN+rVV10 potentials and edges of a bulk crystal in our DFT code, 2 runs (16 to 40 atoms): 7 to 10 s each on 16 vCPUs (AMD EPYC, Intel Xeon).", "HSE06 band edges of a bulk crystal in our DFT code, 2 runs (16 to 40 atoms): 5 to 41 s each on 60 vCPUs (AMD EPYC).", "r²SCAN+rVV10 relaxation of a slab in our DFT code, 7 runs (112 to 272 atoms): 117 to 2,953 s each on 16 vCPUs (AMD EPYC, Intel Xeon).", "r²SCAN+rVV10 single point of a slab in our DFT code, 7 runs (112 to 272 atoms): 74 to 330 s each on 16 vCPUs (AMD EPYC, Intel Xeon)."]}